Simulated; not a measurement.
{"formula": "CaPd6Bi4", "space_group": "P-6m2", "property": "plasma frequency and Fermi velocity", "method": {"name": "r²SCAN", "program": "The DFT code and BoltzTraP2 26.3.1", "known_error": "In our tests on 28 metals, its plasma frequencies missed the measured ones by 13% in the median and were mostly too high, most of all in the magnets Fe and FeSn, at 1.7 and 2.6 times the measured."}, "notes": ["BoltzTraP2 interpolated the bands from 209 irreducible k-points. The sums over the Fermi surface are at 300 K, without spin–orbit coupling. The plasma frequency is Drude's, unscreened. All electrons are taken to have one mean free path λ, which isn't calculated. Correlations that make electrons heavier are left out."], "values": {"plasma_frequency_eV": 4.02, "rms_fermi_velocity_1e5_m_per_s": 5.55, "resistivity_times_mean_free_path_1e-16_ohm_m2": 17.9, "lowest_plasma_frequency_eV": 3.72, "highest_plasma_frequency_eV": 4.55, "resistivity_times_mean_free_path_along_best_axis_1e-16_ohm_m2": 14.6, "resistivity_times_mean_free_path_along_worst_axis_1e-16_ohm_m2": 20.1}, "structure": {"cell": {"a": 7.906, "c": 4.338}, "sites": [["Ca", "1a", 0, 0, 0], ["Pd", "3j", 0.5416, 0.4584, 0], ["Pd", "3k", 0.2052, 0.7948, 0.5], ["Bi", "1c", "1/3", "2/3", 0], ["Bi", "3k", 0.8135, 0.1865, 0.5]], "relaxed_in": "r²SCAN", "starting_structure": "a guess, made by putting other elements into a known structure and scaling its cell"}, "ground_state": {"method": "r²SCAN", "program": "dft", "energy_above_hull_meV_per_atom": 84, "magnetic_order": "none"}, "notes_on_the_results": {"notes": ["The plasma frequency is 3.72 eV in the ab plane and 4.55 along c, with a root mean square of 4.02. On their own k-mesh, these sums have 0.43 states per eV and atom at the Fermi level.", "The resistivity times λ is 20.1 × 10⁻¹⁶ Ω m² in the ab plane and 14.6 along c, with a harmonic mean of 17.9."]}, "run_times": {"this_property": ["r²SCAN single point with band energies (11 atoms, 225 k-points, bands at 42 k-points): 34 s on 4 vCPUs (AMD EPYC).", "r²SCAN single point with band energies, 4 runs (11 atoms, 225 k-points): from 12 s (bands at 96 k-points) to 47 s (bands at 320 k-points) on 16 vCPUs, summing to 2.1 min.", "BoltzTraP2, band interpolation and Boltzmann transport, 3 runs (11 atoms, 6 bands): from 5 s (42 irreducible k-points) to 6 s (209 irreducible k-points) on 4 vCPUs (Intel Xeon), summing to 16 s.", "Together these used 37 vCPU-minutes."]}}